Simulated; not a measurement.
{"series": "Adsorption of the hydrides of group 15 on fluorinated α-Al₂O₃(0001), with 15.3 bridging F per nm²", "what_changes": "the element", "about": "These values are gathered from the members' own records, and the series may have further members that aren't given here. A pair of members is compared in the methods that have both. The methods disagree on it if two put it in opposite orders, each by more than any stated margin, and it's otherwise too close to tell if one is within that margin. Signs are counted likewise. A percentage is null where the mean size is within the margin. Agreement between methods doesn't show that they're right.", "quantities": [{"quantity": "adsorption energy, in eV", "methods_and_checks": ["Plane-wave PAW DFT, with one adsorbate in a periodic slab's cell. A learned potential proposed the poses, r²SCAN+rVV10 relaxed the best, and the other functionals took its lowest structure, which they relaxed again on metals and left as it was elsewhere, so another form may be lower in them. Each value is for the lowest structure found in which the adsorbate stays whole, counted from the clean slab and the free adsorbate, and is negative for binding. A member that reacted in every start, or in effect in its lowest structure, is missing. Reactions weren't searched for and no barrier was calculated, so a member with no remark on a lower product may be only metastable too. Members can also differ in their cell, as each one's coverage shows, and unlike surfaces in their slab's thickness and in how fully they're ended."], "members": [{"member": "NH3", "note": "0.7 per nm²; no bond to the surface; its class is unchecked against measurements", "r²SCAN+rVV10": -0.19, "rev-vdW-DF2": -0.15, "RPBE-D3": -0.13, "HSE06-D3": -0.18, "ωB97M-V": -0.2}, {"member": "PH3", "note": "0.7 per nm²; no bond to the surface; its class is unchecked against measurements", "r²SCAN+rVV10": -0.15, "rev-vdW-DF2": -0.14, "RPBE-D3": -0.16, "HSE06-D3": -0.21, "ωB97M-V": -0.16}, {"member": "AsH3", "note": "0.7 per nm²; no bond to the surface; its class is unchecked against measurements", "r²SCAN+rVV10": -0.16, "rev-vdW-DF2": -0.14, "RPBE-D3": -0.19, "HSE06-D3": -0.24, "ωB97M-V": -0.17}], "agreement": {"margin": 0.05, "all methods": {"on_each_member's_sign": {"agree": 3, "disagree": 0}, "on_each_pair's_order": {"agree": 0, "disagree": 0, "too_close_to_tell": 3}}, "rev-vdW-DF2 against r²SCAN+rVV10": {"on_each_member's_sign": {"agree": 3, "disagree": 0}, "on_each_pair's_order": {"agree": 0, "disagree": 0, "too_close_to_tell": 3}, "mean_difference": 0.0233, "mean_absolute_difference_as_percent_of_the_mean_size": 14.0, "mean_absolute_difference_in_changes_between_members_as_percent_of_their_mean_size": null}, "RPBE-D3 against r²SCAN+rVV10": {"on_each_member's_sign": {"agree": 3, "disagree": 0}, "on_each_pair's_order": {"agree": 0, "disagree": 0, "too_close_to_tell": 3}, "mean_difference": 0.00667, "mean_absolute_difference_as_percent_of_the_mean_size": 20.0, "mean_absolute_difference_in_changes_between_members_as_percent_of_their_mean_size": null}, "HSE06-D3 against r²SCAN+rVV10": {"on_each_member's_sign": {"agree": 3, "disagree": 0}, "on_each_pair's_order": {"agree": 0, "disagree": 0, "too_close_to_tell": 3}, "mean_difference": -0.0433, "mean_absolute_difference_as_percent_of_the_mean_size": 30.0, "mean_absolute_difference_in_changes_between_members_as_percent_of_their_mean_size": null}, "ωB97M-V against r²SCAN+rVV10": {"on_each_member's_sign": {"agree": 3, "disagree": 0}, "on_each_pair's_order": {"agree": 0, "disagree": 0, "too_close_to_tell": 3}, "mean_difference": -0.01, "mean_absolute_difference_as_percent_of_the_mean_size": 6.0, "mean_absolute_difference_in_changes_between_members_as_percent_of_their_mean_size": null}}}]}